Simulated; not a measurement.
{"material": "P6₃mc AlN(10-10) on P-3c1 Mg₄Ta₂O₉(0001)", "family": "junctions of semiconductors and insulators", "design": {"substrate": "Mg4Ta2O9", "film": "AlN", "fit": 1}, "method": "One abrupt interface between two stoichiometric slabs in vacuum, at 0 K, with the film strained to the substrate. Indices are on the axes of each space group's standard setting. Each crystal was relaxed beforehand in r²SCAN+rVV10 in VASP. The learned potential PET-MAD ranked its faces and endings, and with D3 chose the arrangement, and but for magnetic metals and some other magnets set the film's thinning and inner displacements and each slab's far face, which DFT holds as they are. r²SCAN+rVV10 in our DFT code (PAW, 480 eV, dipole correction) relaxed up to 6 Å on each side of the interface, and the same atoms of each slab alone, for up to three pairs of endings. The values are those of the pair with the highest work of separation less the cost of its two cuts, which is the potential's less what the bare slabs gain in DFT. Band edges are those of the unstrained bulk crystals in HSE06, plus any spin–orbit shift from r²SCAN in VASP, lined up by the atoms' potentials in each slab's middle, and followed to the interface along any field there.", "check_against_measurements": {"summary": "The valence offsets were compared with published measurements on 103 pairs, whatever face was measured, and the conduction offsets on 40, many of them derived from measured gaps. They were 0.91 and 0.93 eV off (root mean square). Half of the valence offsets were within 0.38 eV, but 19 missed by over 1 eV, and the worst by 3.9 eV. Sorted afterwards, those with a face that is said to be made neutral by a partly filled plane, or with a warning of a field, did no better than predicting no change, and those with a gap of over 6 eV were about 1.2 eV off. The work and the dipole are unchecked. About a fifth of the library was added after this comparison: most of its magnets, ordered alloys and semimetals, every crystal of over 24 atoms, and those with Pr, Nd or a noble gas.", "properties": {"valence offset": {"bar": "missed, with a mean error in a change of 0.92 eV, against a bar of 0.35 and 1.76 for predicting no change", "least_change_taken_as_resolved": "0.95 eV"}, "conduction offset": {"bar": "missed, with a mean error in a change of 0.70 eV, against a bar of 0.35 and 1.42 for predicting no change", "least_change_taken_as_resolved": "0.95 eV"}}}, "warnings": ["Only those faces of Mg₄Ta₂O₉ that have small cells were tried, so it may have one of lower energy.", "Nothing tests how far the two crystals would react in time, or whether this interface could be grown. Other faces, endings or oxygen contents can give very different values."], "substrate": {"formula": "Mg4Ta2O9", "space_group": "P-3c1", "lattice_lengths_A": [5.135, 5.135, 13.96], "face": "(0001)", "cells_in_the_ending": 1, "outer_planes_before_relaxing": "Mg, O₃ at 1.0 Å, Ta at 1.8 Å, Mg at 2.4 Å", "on_the_relaxed_bare_face": "each element's outermost atom lies at a depth of 0.0 Å for Mg, 0.3 Å for O and 1.2 Å for Ta", "hse06_gap_eV": 5.89, "r2scan_rvv10_gap_without_spin_orbit_coupling_eV": 4.82, "spin_orbit_coupling_included": true, "bare_ionisation_energy_eV": 6.44, "bare_electron_affinity_eV": 0.55}, "film": {"formula": "AlN", "space_group": "P6_3mc", "lattice_lengths_A": [3.102, 3.102, 4.972], "face": "(10-10)", "cells_in_the_ending": 1, "outer_planes_before_relaxing": "AlN, AlN at 0.9 Å, AlN at 2.7 Å", "on_the_relaxed_bare_face": "each element's outermost atom lies at a depth of 0.0 Å for N and 0.2 Å for Al", "note": "The lattice lengths are the unstrained crystal's, and the bare levels the strained film's.", "hse06_gap_eV": 5.64, "r2scan_rvv10_gap_without_spin_orbit_coupling_eV": 4.88, "spin_orbit_coupling_included": false, "bare_ionisation_energy_eV": 6.9, "bare_electron_affinity_eV": 1.26}, "fit": "3 cells of AlN(10-10) on 2 of Mg₄Ta₂O₉(0001), with [0001] along [11-20], in 45.7 Å² and 174 atoms; the film is strained by +3.3% and −4.4% in the plane and +0.6% along its normal", "values": {"valence_offset_eV": 1.95, "conduction_offset_eV": 1.71, "work_of_separation_J_per_m2": 2.02, "shortest_distance_across_A": 1.88, "interface_dipole_eV": 2.41, "alignment": "staggered (type II), with the lower conduction edge in Mg₄Ta₂O₉ and the higher valence edge in AlN"}, "standard_errors": {}, "definitions": {"valence_offset_eV": "The film's valence edge less the substrate's.", "conduction_offset_eV": "The film's conduction edge less the substrate's.", "work_of_separation_J_per_m2": "The energy to part the interface into two relaxed slabs, with the film still strained.", "shortest_distance_across_A": "The shortest distance between an atom of the substrate and one of the film.", "interface_dipole_eV": "How far joining raises the film's levels against the substrate's, from where a common vacuum level puts them."}, "search": ["the learned potential PET-MAD, with D3's dispersion, relaxed 32 placings, and has a work of separation of 2.09 J/m² for this one", "Mg₄Ta₂O₉ ends, before relaxing and in one cell of its face, in Mg, O₃ at 1.0 Å, Ta at 1.8 Å, Mg at 2.4 Å", "AlN ends, before relaxing and in one cell of its face, in AlN, AlN at 0.9 Å, AlN at 2.7 Å"], "other_endings": [], "bonding": "shortest distance across 1.88 Å (Al–O, the film's atom first); contacts within 1.17 times their covalent radii and 0.7 Å of both atoms' shortest: Al–O 6.6 per nm² at 1.88–1.97 Å, N–Mg 8.8 per nm² at 1.96–2.35 Å, Al–Mg 4.4 per nm² at 2.42–2.61 Å", "structure": {"cell_A": [[5.135, 0.0, 0.0], [0.0, 8.895, 0.0], [0.0, 0.0, 51.84]], "symbols": "Mg O O O Ta Mg O O O Mg Ta O O O Mg Mg O O O Ta Mg O O O Mg Ta O O O Mg Mg O O O Ta Mg O O O Mg Ta O O O Mg Mg O O O Ta Mg O O O Mg Ta O O O Mg Mg O O O Ta Mg O O O Mg Ta O O O Mg Mg O O O Ta Mg O O O Mg Ta O O O Mg Al N Al N Al N Al N Al N Al N Al N Al N Al N Al N Al N Al N Al N Al N Al N Al N Al N Al N Al N Al N Al N Al N Al N Al N Al N Al N Al N Al N Al N Al N Al N Al N Al N Al N Al N Al N Al N Al N Al N Al N Al N Al N", "substrate_atoms": 90, "positions_from_the_learned_potential_A": [[5.13, 2.96, 6.76], [4.19, 1.39, 7.14], [1.68, 0.12, 7.14], [1.84, 2.93, 7.14], [5.13, 8.89, 7.97], [2.57, 1.48, 8.51], [3.32, 3.15, 9.46], [0.75, 1.3, 9.46], [3.64, 8.89, 9.46], [5.13, 2.96, 10.33], [0.0, 8.89, 10.95], [1.6, 3.02, 11.77], [4.28, 4.32, 11.77], [4.39, 1.55, 11.77], [2.57, 1.48, 12.73], [5.14, 2.96, 13.18], [0.97, 1.42, 14.13], [3.42, 0.13, 14.13], [3.32, 2.9, 14.13], [0.0, 0.0, 14.94], [2.57, 1.48, 15.61], [4.39, 1.29, 16.44], [1.82, 3.16, 16.44], [1.49, 0.0, 16.44], [5.14, 2.96, 17.28], [0.0, 0.0, 17.94], [3.54, 3.02, 18.75], [0.85, 4.32, 18.75], [0.75, 1.55, 18.75], [2.57, 1.48, 19.71], [5.14, 2.96, 20.16], [4.17, 1.42, 21.11], [1.72, 0.13, 21.11], [1.82, 2.9, 21.11], [5.12, 0.01, 21.93], [2.56, 1.45, 22.52], [3.14, 3.12, 23.41], [0.82, 1.27, 23.41], [3.68, 0.01, 23.32], [4.97, 2.94, 24.1], [0.14, 0.03, 24.96], [1.84, 2.97, 26.23], [4.2, 4.28, 25.46], [4.4, 1.58, 25.36], [3.25, 1.53, 26.81], [2.57, 7.41, 6.76], [1.62, 5.83, 7.14], [4.24, 4.57, 7.14], [4.4, 7.37, 7.14], [2.57, 4.44, 7.97], [5.13, 5.93, 8.51], [0.75, 7.6, 9.46], [3.31, 5.75, 9.46], [1.07, 4.44, 9.46], [2.57, 7.41, 10.33], [2.57, 4.45, 10.95], [4.17, 7.47, 11.77], [1.72, 8.77, 11.77], [1.82, 6.0, 11.77], [5.14, 5.93, 12.73], [2.57, 7.41, 13.18], [3.54, 5.87, 14.13], [0.85, 4.57, 14.13], [0.75, 7.34, 14.13], [2.57, 4.45, 14.94], [5.14, 5.93, 15.61], [1.82, 5.73, 16.44], [4.39, 7.61, 16.44], [4.05, 4.45, 16.44], [2.57, 7.41, 17.28], [2.57, 4.45, 17.94], [0.97, 7.47, 18.75], [3.42, 8.77, 18.75], [3.32, 6.0, 18.75], [5.14, 5.93, 19.71], [2.57, 7.41, 20.16], [1.6, 5.87, 21.11], [4.28, 4.57, 21.11], [4.39, 7.34, 21.11], [2.58, 4.45, 21.94], [5.13, 5.95, 22.6], [0.84, 7.61, 23.48], [3.25, 5.71, 23.43], [1.02, 4.45, 23.52], [2.69, 7.44, 24.16], [2.42, 4.31, 25.02], [4.14, 7.55, 25.48], [1.64, 0.02, 26.17], [1.71, 5.75, 26.14], [4.79, 5.93, 26.15], [3.83, 4.42, 44.88], [2.09, 4.41, 45.08], [1.44, 2.93, 44.29], [4.65, 2.93, 44.22], [3.95, 2.93, 42.38], [2.05, 2.93, 42.43], [1.41, 1.45, 41.51], [4.63, 1.45, 41.5], [3.97, 4.42, 39.72], [2.05, 4.42, 39.73], [1.4, 2.93, 38.8], [4.62, 2.93, 38.79], [3.97, 2.93, 37.02], [2.05, 2.93, 37.03], [1.4, 1.45, 36.1], [4.62, 1.45, 36.09], [3.97, 4.42, 34.32], [2.05, 4.42, 34.33], [1.4, 2.93, 33.4], [4.62, 2.93, 33.39], [3.97, 2.95, 31.64], [2.06, 2.93, 31.61], [1.41, 1.45, 30.69], [4.65, 1.45, 30.8], [3.96, 4.39, 28.89], [2.04, 4.39, 28.9], [1.2, 2.96, 28.02], [4.53, 2.87, 28.09], [3.83, 7.38, 44.88], [2.09, 7.38, 45.08], [1.44, 5.9, 44.29], [4.65, 5.9, 44.22], [3.95, 5.9, 42.38], [2.05, 5.9, 42.43], [1.41, 4.41, 41.51], [4.63, 4.42, 41.5], [3.97, 7.38, 39.72], [2.05, 7.38, 39.73], [1.4, 5.9, 38.8], [4.62, 5.9, 38.79], [3.97, 5.9, 37.02], [2.05, 5.9, 37.03], [1.4, 4.42, 36.1], [4.62, 4.42, 36.09], [3.97, 7.38, 34.32], [2.05, 7.38, 34.33], [1.4, 5.9, 33.4], [4.62, 5.9, 33.39], [3.97, 5.9, 31.61], [2.04, 5.9, 31.61], [1.38, 4.41, 30.7], [4.61, 4.41, 30.7], [3.96, 7.41, 28.87], [2.04, 7.4, 28.87], [1.4, 5.88, 28.08], [4.68, 5.9, 28.1], [3.83, 1.45, 44.88], [2.09, 1.45, 45.08], [1.44, 8.86, 44.29], [4.65, 8.86, 44.22], [3.95, 8.86, 42.38], [2.05, 8.86, 42.43], [1.41, 7.38, 41.51], [4.63, 7.38, 41.5], [3.97, 1.45, 39.72], [2.05, 1.45, 39.73], [1.4, 8.86, 38.8], [4.62, 8.86, 38.79], [3.97, 8.86, 37.02], [2.05, 8.86, 37.03], [1.4, 7.38, 36.1], [4.62, 7.38, 36.09], [3.97, 1.45, 34.32], [2.05, 1.45, 34.33], [1.4, 8.86, 33.4], [4.62, 8.86, 33.39], [3.97, 8.84, 31.64], [2.05, 8.86, 31.61], [1.38, 7.38, 30.68], [4.61, 7.39, 30.68], [4.01, 1.44, 29.1], [2.04, 1.45, 28.81], [1.23, 8.84, 28.01], [4.53, 0.04, 28.05]], "relaxed_positions_A": [[5.13, 2.96, 6.76], [4.19, 1.39, 7.14], [1.68, 0.12, 7.14], [1.84, 2.93, 7.14], [5.13, 8.89, 7.97], [2.57, 1.48, 8.51], [3.32, 3.15, 9.46], [0.75, 1.3, 9.46], [3.64, 8.89, 9.46], [5.13, 2.96, 10.33], [0.0, 8.89, 10.95], [1.6, 3.02, 11.77], [4.28, 4.32, 11.77], [4.39, 1.55, 11.77], [2.57, 1.48, 12.73], [5.14, 2.96, 13.18], [0.97, 1.42, 14.13], [3.42, 0.13, 14.13], [3.32, 2.9, 14.13], [0.0, 0.0, 14.94], [2.57, 1.48, 15.61], [4.39, 1.29, 16.44], [1.82, 3.16, 16.44], [1.49, 0.0, 16.44], [5.14, 2.96, 17.28], [0.0, 0.0, 17.94], [3.54, 3.02, 18.75], [0.85, 4.32, 18.75], [0.75, 1.55, 18.75], [2.57, 1.48, 19.71], [5.14, 2.96, 20.16], [4.17, 1.42, 21.11], [1.72, 0.13, 21.11], [1.82, 2.9, 21.11], [5.12, 0.01, 21.93], [2.56, 1.45, 22.52], [3.14, 3.12, 23.41], [0.81, 1.26, 23.42], [3.69, 0.01, 23.32], [4.97, 2.93, 24.11], [0.14, 0.03, 24.97], [1.83, 2.96, 26.24], [4.19, 4.28, 25.47], [4.39, 1.57, 25.36], [3.25, 1.52, 26.81], [2.57, 7.41, 6.76], [1.62, 5.83, 7.14], [4.24, 4.57, 7.14], [4.4, 7.37, 7.14], [2.57, 4.44, 7.97], [5.13, 5.93, 8.51], [0.75, 7.6, 9.46], [3.31, 5.75, 9.46], [1.07, 4.44, 9.46], [2.57, 7.41, 10.33], [2.57, 4.45, 10.95], [4.17, 7.47, 11.77], [1.72, 8.77, 11.77], [1.82, 6.0, 11.77], [5.14, 5.93, 12.73], [2.57, 7.41, 13.18], [3.54, 5.87, 14.13], [0.85, 4.57, 14.13], [0.75, 7.34, 14.13], [2.57, 4.45, 14.94], [5.14, 5.93, 15.61], [1.82, 5.73, 16.44], [4.39, 7.61, 16.44], [4.05, 4.45, 16.44], [2.57, 7.41, 17.28], [2.57, 4.45, 17.94], [0.97, 7.47, 18.75], [3.42, 8.77, 18.75], [3.32, 6.0, 18.75], [5.14, 5.93, 19.71], [2.57, 7.41, 20.16], [1.6, 5.87, 21.11], [4.28, 4.57, 21.11], [4.39, 7.34, 21.11], [2.58, 4.45, 21.94], [5.13, 5.95, 22.61], [0.84, 7.61, 23.48], [3.25, 5.7, 23.43], [1.02, 4.45, 23.52], [2.7, 7.43, 24.15], [2.41, 4.31, 25.03], [4.14, 7.55, 25.48], [1.65, 0.02, 26.18], [1.71, 5.74, 26.15], [4.79, 5.92, 26.16], [3.83, 4.42, 44.91], [2.09, 4.41, 45.11], [1.43, 2.93, 44.32], [4.65, 2.93, 44.24], [3.95, 2.93, 42.41], [2.05, 2.93, 42.46], [1.41, 1.45, 41.54], [4.62, 1.45, 41.52], [3.97, 4.42, 39.75], [2.05, 4.42, 39.76], [1.4, 2.93, 38.83], [4.62, 2.93, 38.82], [3.97, 2.93, 37.05], [2.05, 2.93, 37.06], [1.4, 1.45, 36.13], [4.62, 1.45, 36.12], [3.97, 4.42, 34.35], [2.05, 4.42, 34.36], [1.4, 2.93, 33.43], [4.62, 2.93, 33.42], [3.97, 2.95, 31.66], [2.05, 2.93, 31.64], [1.41, 1.45, 30.7], [4.64, 1.45, 30.82], [3.96, 4.39, 28.91], [2.04, 4.39, 28.92], [1.21, 2.96, 28.02], [4.53, 2.87, 28.1], [3.83, 7.38, 44.91], [2.09, 7.38, 45.11], [1.43, 5.9, 44.32], [4.65, 5.9, 44.24], [3.95, 5.9, 42.41], [2.05, 5.9, 42.46], [1.41, 4.41, 41.54], [4.62, 4.42, 41.52], [3.97, 7.38, 39.75], [2.05, 7.38, 39.76], [1.4, 5.9, 38.83], [4.62, 5.9, 38.82], [3.97, 5.9, 37.05], [2.05, 5.9, 37.06], [1.4, 4.42, 36.13], [4.62, 4.42, 36.12], [3.97, 7.38, 34.35], [2.05, 7.38, 34.36], [1.4, 5.9, 33.43], [4.62, 5.9, 33.42], [3.97, 5.9, 31.63], [2.04, 5.9, 31.64], [1.38, 4.41, 30.71], [4.61, 4.41, 30.72], [3.96, 7.41, 28.88], [2.04, 7.4, 28.9], [1.41, 5.88, 28.09], [4.69, 5.9, 28.11], [3.83, 1.45, 44.91], [2.09, 1.45, 45.11], [1.43, 8.86, 44.32], [4.65, 8.86, 44.24], [3.95, 8.86, 42.41], [2.05, 8.86, 42.46], [1.41, 7.38, 41.54], [4.62, 7.38, 41.52], [3.97, 1.45, 39.75], [2.05, 1.45, 39.76], [1.4, 8.86, 38.83], [4.62, 8.86, 38.82], [3.97, 8.86, 37.05], [2.05, 8.86, 37.06], [1.4, 7.38, 36.13], [4.62, 7.38, 36.12], [3.97, 1.45, 34.35], [2.05, 1.45, 34.36], [1.4, 8.86, 33.43], [4.62, 8.86, 33.42], [3.97, 8.84, 31.66], [2.05, 8.86, 31.64], [1.38, 7.38, 30.7], [4.6, 7.39, 30.7], [4.02, 1.45, 29.11], [2.04, 1.45, 28.83], [1.23, 8.84, 28.02], [4.54, 0.04, 28.05]], "largest_force_eV_per_A": 0.048}, "run_times": ["structure search with the learned potential PET-MAD and D3 (174 atoms): 355 s on 16 vCPUs (AMD EPYC).", "r²SCAN+rVV10 potentials and edges of a bulk crystal in our DFT code, 2 runs (4 to 30 atoms): 4 to 8 s each on 16 vCPUs (AMD EPYC).", "HSE06 band edges of a bulk crystal in our DFT code (30 atoms): 26 s on 60 vCPUs (AMD EPYC).", "HSE06 band edges of a bulk crystal in our DFT code (4 atoms): 8 s on 16 vCPUs (Intel Xeon).", "r²SCAN+rVV10 relaxation of a slab in our DFT code, 3 runs (84 to 174 atoms): 44 to 217 s each on 16 vCPUs (AMD EPYC).", "r²SCAN+rVV10 single point of a slab in our DFT code, 3 runs (84 to 174 atoms): 41 to 229 s each on 16 vCPUs (AMD EPYC)."]}